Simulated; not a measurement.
{"material": "amorphous Si₅₄Mg₃₀Al₁₆ oxide", "family": "silicate, aluminate and oxynitride glasses", "design": {"Al": 16, "Mg": 30, "Sr": 0, "La": 0, "Y": 0, "Sc": 0, "Ta": 0, "Ti": 0, "nitrogen": 0}, "nominal_atomic_percent": {"Si": 20.61, "Mg": 11.45, "Al": 6.11, "O": 61.83}, "method": "One small cell of this glass, which a learned potential quenched from the melt. r²SCAN in the DFT code relaxed the atoms without spin, in a cell whose volume the potential had set, and HSE06 was run on the result. A gap lies between a cell's highest filled and lowest empty levels at Γ, so tail and defect states count. The formation energy is from the elements' crystals and O₂ and N₂ molecules, with no correction. The quench is many orders of magnitude faster than any real melt's, and the glass has no hydrogen or pores, so a deposited film may be denser or lighter. This composition may crystallise or unmix when it is really melted.", "check_against_measurements": "None of these values has been checked against measurements.", "atoms_in_the_cell": {"Al": 6, "Mg": 9, "O": 50, "Si": 16}, "shows_crystalline_order": false, "formation_energy_ev_per_atom": -2.978, "r2scan_gap_ev": 4.787, "hse06_gap_ev": 5.918, "relaxation": {"converged": true, "steps": 9, "energy_change_ev": -0.047, "largest_force_left_ev_per_angstrom": 0.066}, "structure_from_the_learned_potential": {"cubic_cell_side_angstrom": 10.21, "positions_angstrom": {"Al": [[7.3, 10.095, 5.299], [10.055, 9.821, 10.118], [5.848, 7.328, 6.066], [7.461, 5.058, 5.322], [6.18, 5.443, 8.431], [2.776, 4.245, 5.407]], "Mg": [[6.452, 4.934, 0.953], [5.232, 7.958, 2.539], [5.223, 9.896, 7.165], [3.232, 4.806, 1.692], [9.573, 1.878, 1.554], [0.101, 5.064, 1.159], [7.996, 9.191, 8.026], [2.543, 1.354, 6.966], [1.195, 1.425, 4.393]], "O": [[4.549, 7.917, 7.105], [0.708, 1.276, 6.394], [3.172, 1.525, 1.281], [9.283, 3.503, 0.413], [4.921, 3.556, 1.188], [1.504, 10.099, 3.225], [3.131, 8.278, 1.78], [9.293, 2.694, 8.0], [1.861, 8.122, 6.939], [3.442, 3.258, 6.776], [4.998, 1.792, 3.183], [0.984, 8.606, 0.239], [7.599, 1.833, 9.765], [10.042, 5.262, 3.308], [8.332, 0.731, 6.385], [1.879, 6.158, 0.938], [3.38, 10.038, 7.842], [5.572, 0.957, 0.752], [1.681, 3.612, 1.196], [7.96, 6.522, 4.506], [9.455, 7.917, 2.858], [5.204, 6.936, 4.477], [6.365, 10.035, 8.682], [4.207, 9.55, 3.544], [9.032, 10.138, 1.391], [9.828, 2.48, 3.357], [6.945, 8.68, 6.324], [7.111, 8.248, 1.613], [3.631, 4.681, 3.877], [6.566, 5.826, 6.745], [5.151, 5.948, 2.175], [6.373, 6.646, 9.727], [4.609, 4.72, 8.684], [9.622, 0.079, 8.448], [3.123, 1.236, 5.059], [0.768, 1.242, 0.242], [5.193, 2.126, 8.504], [3.149, 7.751, 9.341], [2.431, 7.803, 4.282], [1.299, 3.52, 4.832], [0.16, 7.073, 5.237], [8.584, 8.239, 9.623], [7.679, 9.768, 3.668], [8.335, 5.965, 1.02], [7.326, 4.286, 9.043], [2.705, 2.656, 9.11], [6.212, 4.459, 4.283], [2.39, 5.787, 6.038], [5.647, 0.554, 5.419], [8.876, 4.063, 5.346]], "Si": [[6.153, 1.187, 9.477], [9.587, 1.242, 7.281], [2.227, 7.668, 0.49], [4.461, 0.794, 4.318], [9.442, 6.716, 3.956], [1.734, 7.172, 5.619], [2.028, 2.261, 0.382], [4.683, 2.015, 1.612], [10.017, 3.821, 4.242], [5.076, 5.449, 3.751], [8.438, 3.157, 9.308], [8.364, 9.065, 2.414], [3.168, 8.42, 7.866], [4.023, 3.285, 8.313], [7.687, 7.268, 0.314], [2.632, 9.008, 3.208]]}}, "structure_relaxed_by_dft": {"cubic_cell_side_angstrom": 10.21, "positions_angstrom": {"Al": [[7.317, 10.071, 5.29], [10.163, 9.923, 10.15], [5.831, 7.336, 6.075], [7.462, 5.079, 5.303], [6.185, 5.418, 8.422], [2.746, 4.244, 5.442]], "Mg": [[6.369, 4.952, 1.023], [5.204, 7.979, 2.511], [5.251, 9.903, 7.193], [3.204, 4.845, 1.737], [9.519, 1.922, 1.545], [0.09, 5.075, 1.172], [8.027, 9.143, 8.043], [2.546, 1.327, 6.901], [1.177, 1.405, 4.364]], "O": [[4.551, 7.939, 7.115], [0.709, 1.205, 6.367], [3.187, 1.545, 1.335], [9.329, 3.524, 0.37], [4.928, 3.558, 1.204], [1.495, 10.083, 3.206], [3.144, 8.298, 1.761], [9.358, 2.653, 7.993], [1.87, 8.157, 6.903], [3.407, 3.224, 6.805], [5.06, 1.802, 3.188], [0.97, 8.615, 0.26], [7.606, 1.893, 9.772], [10.034, 5.255, 3.301], [8.338, 0.686, 6.409], [1.864, 6.182, 0.945], [3.387, 10.052, 7.832], [5.592, 0.967, 0.756], [1.679, 3.631, 1.287], [7.973, 6.544, 4.502], [9.459, 7.902, 2.812], [5.201, 6.958, 4.48], [6.413, 10.051, 8.691], [4.213, 9.559, 3.529], [9.022, 10.137, 1.354], [9.808, 2.479, 3.357], [6.95, 8.67, 6.331], [7.102, 8.231, 1.593], [3.619, 4.679, 3.918], [6.547, 5.83, 6.727], [5.045, 5.969, 2.197], [6.291, 6.557, 9.789], [4.616, 4.705, 8.661], [9.65, 0.054, 8.479], [3.13, 1.249, 5.006], [0.792, 1.29, 0.299], [5.179, 2.114, 8.52], [3.115, 7.763, 9.321], [2.457, 7.802, 4.265], [1.274, 3.512, 4.851], [0.184, 7.077, 5.202], [8.534, 8.048, 9.543], [7.71, 9.759, 3.65], [8.239, 5.894, 1.087], [7.419, 4.312, 8.9], [2.71, 2.702, 9.188], [6.213, 4.494, 4.245], [2.404, 5.807, 6.052], [5.654, 0.533, 5.415], [8.859, 4.064, 5.341]], "Si": [[6.176, 1.203, 9.478], [9.607, 1.199, 7.283], [2.22, 7.684, 0.486], [4.485, 0.797, 4.307], [9.448, 6.721, 3.937], [1.753, 7.185, 5.601], [2.049, 2.306, 0.455], [4.708, 2.018, 1.623], [10.004, 3.822, 4.241], [5.039, 5.472, 3.774], [8.481, 3.175, 9.262], [8.363, 9.046, 2.374], [3.161, 8.439, 7.849], [4.006, 3.273, 8.339], [7.641, 7.181, 0.311], [2.635, 9.013, 3.193]]}}, "run_times": ["a learned potential's quench at 7 K/ps in LAMMPS, 4 melts to a run, 4 runs (398 to 401 atoms): 3,925 to 5,090 s each on 4 vCPUs (AMD EPYC).", "a learned potential's quench of 6 small cells in LAMMPS (79 atoms): 285 s on 4 vCPUs (AMD EPYC).", "r²SCAN relaxation, 6 runs (79 to 81 atoms): 26 to 62 s each on 16 vCPUs (Intel Xeon).", "r²SCAN single point, 6 runs (79 to 81 atoms): 8 to 13 s each on 16 vCPUs (Intel Xeon).", "HSE06 single point, 6 runs (79 to 81 atoms): 21 to 46 s each on 16 vCPUs (Intel Xeon)."]}